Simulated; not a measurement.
{"material": "I2₁3 Hg₃S₂Cl₂(100) on F-43m TbNiSb(100)", "family": "junctions of semiconductors and insulators", "design": {"substrate": "TbNiSb", "film": "Hg3S2Cl2", "fit": 1}, "method": "One abrupt interface between two stoichiometric slabs in vacuum, at 0 K, with the film strained to the substrate. Indices are on the axes of each space group's standard setting. Each crystal was relaxed beforehand in r²SCAN+rVV10 in VASP. The learned potential PET-MAD ranked its faces and endings, and with D3 chose the arrangement, and but for magnetic metals and some other magnets set the film's thinning and inner displacements and each slab's far face, which DFT holds as they are. r²SCAN+rVV10 in our DFT code (PAW, 480 eV, dipole correction) relaxed up to 6 Å on each side of the interface, and the same atoms of each slab alone, for up to three pairs of endings. The values are those of the pair with the highest work of separation less the cost of its two cuts, which is the potential's less what the bare slabs gain in DFT. Band edges are those of the unstrained bulk crystals in HSE06, plus any spin–orbit shift from r²SCAN in VASP, lined up by the atoms' potentials in each slab's middle, and followed to the interface along any field there.", "check_against_measurements": {"summary": "The valence offsets were compared with published measurements on 103 pairs, whatever face was measured, and the conduction offsets on 40, many of them derived from measured gaps. They were 0.91 and 0.93 eV off (root mean square). Half of the valence offsets were within 0.38 eV, but 19 missed by over 1 eV, and the worst by 3.9 eV. Sorted afterwards, those with a face that is said to be made neutral by a partly filled plane, or with a warning of a field, did no better than predicting no change, and those with a gap of over 6 eV were about 1.2 eV off. The work and the dipole are unchecked. About a fifth of the library was added after this comparison: most of its magnets, ordered alloys and semimetals, every crystal of over 24 atoms, and those with Pr, Nd or a noble gas.", "properties": {"valence offset": {"bar": "missed, with a mean error in a change of 0.92 eV, against a bar of 0.35 and 1.76 for predicting no change", "least_change_taken_as_resolved": "0.95 eV"}, "conduction offset": {"bar": "missed, with a mean error in a change of 0.70 eV, against a bar of 0.35 and 1.42 for predicting no change", "least_change_taken_as_resolved": "0.95 eV"}}}, "known_limit": "Where our DFT code holds a lanthanide's 4f shell in the core, it uses pslibrary's PAW files with an added f projector. That projector was set by agreement with VASP, so a repeat in VASP isn't wholly independent.", "warnings": ["The 4f electrons of Tb are held in the core, as for a trivalent atom, by pslibrary's PAW files with an added f projector that was set by agreement with VASP.", "Nothing tests how far the two crystals would react in time, or whether this interface could be grown. Other faces, endings or oxygen contents can give very different values."], "caution": "Some of these results are doubtful; see the notes after them.", "substrate": {"formula": "TbNiSb", "space_group": "F-43m", "lattice_lengths_A": [6.316, 6.316, 6.316], "face": "(100)", "cells_in_the_ending": 2, "outer_planes_before_relaxing": "Ni, Tb₂Sb₂ at 1.6 Å", "on_the_relaxed_bare_face": "each element's outermost atom lies at a depth of 0.0 Å for Ni, 1.1 Å for Sb and 1.1 Å for Tb", "hse06_gap_eV": 0.45, "r2scan_rvv10_gap_without_spin_orbit_coupling_eV": 0.43, "spin_orbit_coupling_included": true, "bare_ionisation_energy_eV": 3.89, "bare_electron_affinity_eV": 3.45}, "film": {"formula": "Hg3S2Cl2", "space_group": "I2_13", "lattice_lengths_A": [8.973, 8.973, 8.973], "face": "(100)", "cells_in_the_ending": 1, "outer_planes_before_relaxing": "Hg, Hg₂S₂ at 0.4 Å, S₂ at 0.6 Å, Hg at 1.0 Å", "on_the_relaxed_bare_face": "each element's outermost atom lies at a depth of 0.0 Å for S, 0.0 Å for Hg and 2.2 Å for Cl", "note": "The lattice lengths are the unstrained crystal's, and the bare levels the strained film's.", "hse06_gap_eV": 3.08, "r2scan_rvv10_gap_without_spin_orbit_coupling_eV": 2.38, "spin_orbit_coupling_included": true, "bare_ionisation_energy_eV": 6.88, "bare_electron_affinity_eV": 3.8}, "fit": "1 cell of Hg₃S₂Cl₂(100) on 4 of TbNiSb(100), with [010] along [01-1], in 79.8 Å² and 154 atoms; the film is strained by −0.5% and −0.5% in the plane and +0.7% along its normal", "values": {"valence_offset_eV": -2.24, "conduction_offset_eV": 0.39, "work_of_separation_J_per_m2": 1.74, "shortest_distance_across_A": 2.21, "interface_dipole_eV": 0.74, "alignment": "straddling (type I), with the lower conduction edge in TbNiSb and the higher valence edge in TbNiSb"}, "standard_errors": {"work_of_separation_J_per_m2": 0.01, "valence_offset_eV": 0.17, "conduction_offset_eV": 0.17, "interface_dipole_eV": 0.26, "shortest_distance_across_A": 0.04}, "definitions": {"valence_offset_eV": "The film's valence edge less the substrate's.", "conduction_offset_eV": "The film's conduction edge less the substrate's.", "work_of_separation_J_per_m2": "The energy to part the interface into two relaxed slabs, with the film still strained.", "shortest_distance_across_A": "The shortest distance between an atom of the substrate and one of the film.", "interface_dipole_eV": "How far joining raises the film's levels against the substrate's, from where a common vacuum level puts them.", "standard_errors": "Rough allowances for tied endings, a field in a slab, charge in r²SCAN's bands or a semimetal's gap on the k-mesh. They aren't statistical, and leave out the method's own error."}, "search": ["the learned potential PET-MAD, with D3's dispersion, relaxed 32 placings of 2 pairs of endings, and has a work of separation of 1.72 J/m² for this one", "TbNiSb(100) is made neutral by a partly filled outer plane, and ends, before relaxing and in 2 cells of its face, in Ni, Tb₂Sb₂ at 1.6 Å", "Hg₃S₂Cl₂ ends, before relaxing and in one cell of its face, in Hg, Hg₂S₂ at 0.4 Å, S₂ at 0.6 Å, Hg at 1.0 Å", "Hg₃S₂Cl₂ is chiral, and the search may have laid it in either hand", "the potential has no spin, and was given Y in place of Tb"], "other_endings": ["in the same DFT with Hg₃S₂Cl₂ ending in Hg₂Cl₄, Hg at 1.9 Å, Hg₂S₂ at 2.3 Å, S₂ at 2.5 Å, which ranks 0.03 J/m² behind: valence offset −2.57 eV, conduction offset +0.06 eV, dipole +1.27 eV and work of separation 1.71 J/m², with a bare ionisation energy of 7.73 eV for Hg₃S₂Cl₂ and Cl–Ni nearest across (its joined cell's furthest atom, of Hg, moved 0.91 Å; less sure, for a rearranged bare slab)", "another pair of endings ties with the first, in this ranking or in the potential's alone, so its values could have come first"], "bonding": "shortest distance across 2.21 Å (S–Ni, the film's atom first); contacts within 1.17 times their covalent radii and 0.7 Å of both atoms' shortest: S–Ni 5.0 per nm² at 2.21–2.41 Å, Hg–Ni 2.5 per nm² at 2.55–2.68 Å, S–Tb 5.0 per nm² at 2.72–2.80 Å, Hg–Sb 3.8 per nm² at 2.85–2.99 Å, Hg–Tb 2.5 per nm² at 3.26–3.28 Å", "structure": {"cell_A": [[0.0, 8.932, 0.0], [-8.932, 0.0, 0.0], [0.0, 0.0, 57.6]], "symbols": "Ni Tb Sb Tb Sb Ni Ni Tb Sb Tb Sb Ni Ni Tb Sb Tb Sb Ni Ni Tb Sb Tb Sb Ni Ni Tb Sb Tb Sb Ni Ni Tb Sb Tb Sb Ni Ni Tb Sb Tb Sb Ni Ni Tb Sb Tb Sb Ni Ni Tb Sb Tb Sb Ni Ni Tb Sb Tb Sb Ni Ni Tb Sb Tb Sb Ni Ni Tb Sb Tb Sb Ni Ni Tb Sb Tb Sb Ni Ni Tb Sb Tb Sb Ni Cl Cl Hg Hg Cl Cl Hg S S Hg Hg S S Hg Cl Cl Hg Hg Cl Cl Hg S S Hg Hg S S Hg Cl Cl Hg Hg Cl Cl Hg S S Hg Hg S S Hg Cl Cl Hg Hg Cl Cl Hg S S Hg Hg S S Hg Cl Cl Hg Hg Cl Cl Hg S S Hg Hg S S Hg", "substrate_atoms": 84, "positions_from_the_learned_potential_A": [[-2.23, 4.47, 6.98], [-0.09, 0.0, 8.16], [-2.24, 2.24, 8.11], [-8.85, 4.47, 8.16], [-6.7, 2.23, 8.11], [-8.93, 6.7, 9.73], [-0.0, 2.24, 9.73], [-2.23, 6.69, 11.29], [-8.93, 4.47, 11.29], [-2.24, 2.24, 11.29], [-0.01, 0.0, 11.29], [-2.23, 4.47, 12.85], [-6.7, 4.47, 12.85], [-0.0, 0.0, 14.43], [-2.23, 2.23, 14.43], [0.0, 4.47, 14.43], [-2.23, 6.7, 14.43], [0.0, 6.7, 16.01], [0.0, 2.23, 16.01], [-6.7, 2.23, 17.59], [0.0, 4.47, 17.59], [-2.23, 2.23, 17.59], [0.0, 0.0, 17.59], [-2.23, 4.47, 19.17], [-6.7, 4.47, 19.17], [-0.0, 0.0, 20.75], [-2.23, 2.23, 20.75], [0.0, 4.47, 20.75], [-6.7, 2.23, 20.75], [-8.93, 6.7, 22.33], [-8.93, 2.23, 22.33], [-6.7, 2.23, 23.84], [-0.0, 4.47, 23.94], [-6.7, 6.7, 23.89], [-0.0, 8.93, 23.95], [-2.22, 4.45, 25.52], [-6.7, 4.46, 25.47], [-8.91, 8.7, 27.24], [-1.99, 2.23, 26.94], [-8.9, 4.72, 27.23], [-6.89, 2.21, 26.88], [-8.88, 2.28, 28.6], [-6.7, 0.0, 6.98], [-4.55, 4.47, 8.16], [-6.7, 6.71, 8.11], [-4.38, 0.0, 8.16], [-2.24, 6.69, 8.11], [-4.47, 2.24, 9.73], [-4.47, 6.7, 9.73], [-6.7, 2.23, 11.29], [-4.46, 8.93, 11.29], [-6.7, 6.71, 11.29], [-4.48, 4.47, 11.29], [-6.7, 0.0, 12.85], [-2.23, 0.0, 12.85], [-4.47, 4.47, 14.43], [-6.7, 6.7, 14.43], [-4.47, 0.0, 14.43], [-6.7, 2.23, 14.43], [-4.47, 2.23, 16.01], [-4.47, 6.7, 16.01], [-2.23, 6.7, 17.59], [-4.47, 0.0, 17.59], [-6.7, 6.7, 17.59], [-4.47, 4.47, 17.59], [-6.7, 0.0, 19.17], [-2.23, 0.0, 19.17], [-4.47, 4.47, 20.75], [-6.7, 6.7, 20.75], [-4.47, 0.0, 20.75], [-2.23, 6.7, 20.75], [-4.47, 2.23, 22.33], [-4.47, 6.7, 22.33], [-2.22, 6.7, 23.84], [-4.47, 0.01, 23.94], [-2.24, 2.23, 23.86], [-4.46, 4.46, 23.93], [-6.7, 8.91, 25.48], [-2.23, 0.01, 25.52], [-4.49, 4.25, 27.17], [-6.55, 6.69, 27.0], [-4.49, 0.21, 27.22], [-2.45, 6.7, 26.89], [-4.35, 6.7, 28.6], [-2.81, 2.8, 50.4], [-2.32, 6.83, 50.62], [-3.97, 5.81, 49.3], [-0.5, 2.89, 49.84], [-6.56, 6.52, 49.93], [-7.12, 2.38, 50.22], [-6.82, 8.83, 48.49], [-0.29, 0.17, 48.14], [-4.41, 8.88, 48.09], [-0.66, 6.72, 48.1], [-4.24, 2.32, 47.83], [-0.46, 4.39, 47.66], [-4.63, 4.63, 47.33], [-7.03, 4.54, 47.46], [-6.99, 6.97, 45.83], [-6.75, 2.1, 45.79], [-0.13, 0.5, 45.7], [-4.58, 8.49, 45.68], [-2.48, 2.18, 45.58], [-2.26, 6.84, 45.58], [-2.37, 4.51, 43.91], [-4.77, 4.68, 43.58], [-8.91, 4.34, 43.58], [-5.09, 2.28, 43.43], [-8.58, 6.74, 43.43], [-4.77, 8.81, 43.29], [-8.9, 0.21, 43.29], [-2.37, 0.04, 42.95], [-2.48, 2.38, 41.28], [-2.26, 6.65, 41.28], [-4.61, 4.99, 41.17], [-0.14, 4.03, 41.17], [-6.95, 6.65, 41.06], [-6.73, 2.38, 41.06], [-6.84, 0.04, 39.39], [-0.31, 0.21, 39.06], [-4.44, 8.81, 39.06], [-0.63, 6.74, 38.91], [-4.12, 2.28, 38.91], [-0.31, 4.34, 38.77], [-4.44, 4.68, 38.77], [-6.84, 4.51, 38.43], [-6.95, 6.84, 36.76], [-6.73, 2.18, 36.76], [-0.14, 0.53, 36.65], [-4.61, 8.49, 36.65], [-2.48, 2.18, 36.54], [-2.26, 6.84, 36.54], [-2.37, 4.51, 34.88], [-4.77, 4.68, 34.54], [-8.91, 4.34, 34.54], [-5.09, 2.28, 34.39], [-8.58, 6.74, 34.39], [-4.76, 8.81, 34.23], [-8.93, 0.21, 34.23], [-2.38, 0.05, 34.0], [-2.77, 2.33, 32.02], [-2.13, 6.63, 32.05], [-4.69, 5.05, 32.18], [-0.14, 4.11, 32.13], [-7.13, 6.52, 31.91], [-6.68, 2.31, 31.96], [-6.86, 8.69, 30.22], [-0.21, 0.4, 29.85], [-4.5, 8.54, 29.87], [-1.66, 6.89, 29.58], [-3.23, 2.16, 29.54], [-0.61, 4.08, 29.77], [-4.62, 4.89, 29.79], [-6.69, 3.33, 29.55]], "relaxed_positions_A": [[-2.23, 4.47, 6.98], [-0.09, 0.0, 8.16], [-2.24, 2.24, 8.11], [-8.85, 4.47, 8.16], [-6.7, 2.23, 8.11], [-8.93, 6.7, 9.73], [-0.0, 2.24, 9.73], [-2.23, 6.69, 11.29], [-8.93, 4.47, 11.29], [-2.24, 2.24, 11.29], [-0.01, 0.0, 11.29], [-2.23, 4.47, 12.85], [-6.7, 4.47, 12.85], [0.0, 0.0, 14.43], [-2.23, 2.23, 14.43], [0.0, 4.47, 14.43], [-2.23, 6.7, 14.43], [0.0, 6.7, 16.01], [0.0, 2.23, 16.01], [-6.7, 2.23, 17.59], [0.0, 4.47, 17.59], [-2.23, 2.23, 17.59], [0.0, 0.0, 17.59], [-2.23, 4.47, 19.17], [-6.7, 4.47, 19.17], [0.0, 0.0, 20.75], [-2.23, 2.23, 20.75], [0.0, 4.47, 20.75], [-6.7, 2.23, 20.75], [-8.93, 6.7, 22.33], [-8.93, 2.23, 22.33], [-6.7, 2.23, 23.87], [0.01, 4.47, 23.95], [-6.69, 6.7, 23.9], [0.01, 8.92, 23.95], [-2.21, 4.42, 25.52], [-6.67, 4.47, 25.49], [-8.87, 8.72, 27.24], [-1.92, 2.22, 26.93], [-8.86, 4.72, 27.24], [-6.79, 2.2, 26.93], [-8.83, 2.38, 28.55], [-6.7, 0.0, 6.98], [-4.55, 4.47, 8.16], [-6.7, 6.71, 8.11], [-4.38, 0.0, 8.16], [-2.24, 6.69, 8.11], [-4.47, 2.24, 9.73], [-4.47, 6.7, 9.73], [-6.7, 2.23, 11.29], [-4.46, 8.93, 11.29], [-6.7, 6.71, 11.29], [-4.48, 4.47, 11.29], [-6.7, 0.0, 12.85], [-2.23, 0.0, 12.85], [-4.47, 4.47, 14.43], [-6.7, 6.7, 14.43], [-4.47, 0.0, 14.43], [-6.7, 2.23, 14.43], [-4.47, 2.23, 16.01], [-4.47, 6.7, 16.01], [-2.23, 6.7, 17.59], [-4.47, 0.0, 17.59], [-6.7, 6.7, 17.59], [-4.47, 4.47, 17.59], [-6.7, 0.0, 19.17], [-2.23, 0.0, 19.17], [-4.47, 4.47, 20.75], [-6.7, 6.7, 20.75], [-4.47, 0.0, 20.75], [-2.23, 6.7, 20.75], [-4.47, 2.23, 22.33], [-4.47, 6.7, 22.33], [-2.23, 6.7, 23.85], [-4.46, 0.01, 23.95], [-2.24, 2.23, 23.86], [-4.46, 4.45, 23.94], [-6.67, 8.9, 25.5], [-2.2, 0.04, 25.52], [-4.44, 4.28, 27.16], [-6.49, 6.7, 27.04], [-4.45, 0.2, 27.23], [-2.32, 6.7, 26.9], [-4.28, 6.74, 28.58], [-2.89, 2.75, 50.37], [-2.4, 6.78, 50.59], [-4.05, 5.76, 49.27], [-0.58, 2.84, 49.81], [-6.64, 6.47, 49.9], [-7.2, 2.32, 50.2], [-6.9, 8.78, 48.46], [-0.37, 0.12, 48.11], [-4.49, 8.82, 48.06], [-0.74, 6.67, 48.07], [-4.32, 2.27, 47.8], [-0.54, 4.34, 47.63], [-4.71, 4.57, 47.3], [-7.11, 4.49, 47.43], [-7.07, 6.92, 45.8], [-6.83, 2.05, 45.76], [-0.21, 0.44, 45.68], [-4.67, 8.44, 45.65], [-2.57, 2.13, 45.55], [-2.34, 6.79, 45.55], [-2.46, 4.46, 43.88], [-4.86, 4.63, 43.55], [-8.99, 4.29, 43.55], [-5.18, 2.23, 43.4], [-8.67, 6.69, 43.4], [-4.86, 8.76, 43.26], [-8.99, 0.16, 43.26], [-2.46, -0.01, 42.92], [-2.57, 2.32, 41.25], [-2.34, 6.59, 41.25], [-4.69, 4.94, 41.14], [-0.22, 3.98, 41.14], [-7.03, 6.59, 41.03], [-6.81, 2.32, 41.03], [-6.92, -0.01, 39.37], [-0.39, 0.16, 39.03], [-4.52, 8.76, 39.03], [-0.71, 6.69, 38.88], [-4.2, 2.23, 38.88], [-0.39, 4.29, 38.74], [-4.52, 4.63, 38.74], [-6.92, 4.46, 38.4], [-7.03, 6.79, 36.74], [-6.81, 2.13, 36.74], [-0.22, 0.48, 36.63], [-4.69, 8.44, 36.63], [-2.57, 2.13, 36.52], [-2.34, 6.79, 36.52], [-2.46, 4.46, 34.85], [-4.86, 4.63, 34.51], [-8.99, 4.29, 34.51], [-5.18, 2.23, 34.37], [-8.67, 6.69, 34.37], [-4.85, 8.75, 34.23], [-8.99, 0.17, 34.23], [-2.45, 0.03, 33.92], [-2.86, 2.23, 32.12], [-2.23, 6.62, 32.23], [-4.75, 4.98, 32.16], [-0.3, 4.07, 32.07], [-7.23, 6.45, 31.93], [-6.77, 2.34, 32.02], [-6.91, 8.74, 30.23], [-0.27, 0.4, 29.88], [-4.56, 8.58, 29.92], [-1.88, 7.17, 29.68], [-3.36, 2.26, 29.5], [-0.92, 4.02, 29.76], [-4.64, 4.93, 29.79], [-6.85, 3.6, 29.57]], "largest_force_eV_per_A": 0.048}, "notes_on_the_results": {"warnings": ["TbNiSb's bare levels, and so the dipole, are those of its partly filled plane, and may be far from a real surface's. So may the line-up, where the crystals hardly bond.", "The joined cell has rearranged, moving an atom of Hg in Hg₃S₂Cl₂ by 1.3 Å, and another search could end elsewhere."]}, "run_times": ["structure search with the learned potential PET-MAD and D3 (154 atoms): 369 s on 16 vCPUs (AMD EPYC).", "r²SCAN+rVV10 potentials and edges of a bulk crystal in our DFT code, 2 runs (3 to 14 atoms): 6 to 8 s each on 16 vCPUs (AMD EPYC).", "HSE06 band edges of a bulk crystal in our DFT code (3 atoms): 18 s on 16 vCPUs (AMD EPYC).", "HSE06 band edges of a bulk crystal in our DFT code (14 atoms): 32 s on 16 vCPUs (AMD EPYC).", "r²SCAN+rVV10 relaxation of a slab in our DFT code, 5 runs (70 to 154 atoms): 72 to 1,881 s each on 16 vCPUs (Intel Xeon).", "r²SCAN+rVV10 single point of a slab in our DFT code, 2 runs (154 atoms): 806 to 859 s each on 60 vCPUs (Intel Xeon).", "r²SCAN+rVV10 single point of a slab in our DFT code, 3 runs (70 to 84 atoms): 120 to 455 s each on 16 vCPUs (Intel Xeon)."]}